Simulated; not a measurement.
{"series": "Pairs of N on a site of O with a defect on a site of Sc in bixbyite Sc2O3, at the charge +2", "what_changes": "the partner", "about": "These values are gathered from the members' own records, and the series may have further members that aren't given here. A pair of members is compared in the methods that have both. The methods disagree on it if two put it in opposite orders, each by more than any stated margin, and it's otherwise too close to tell if one is within that margin. Signs are counted likewise. A percentage is null where the mean size is within the margin. Agreement between methods doesn't show that they're right.", "quantities": [{"quantity": "the relaxation volume with the Fermi level tied to the conduction band's edge, in Å³", "methods_and_checks": ["Plane-wave PAW DFT, from supercells' stresses, with each method on its own lattice. Against measurements, and as a share of their mean size, HSE06 missed the volumes of 12 dopants in Si, Ge, GaAs and diamond by 20% on average, the pressure shifts of 16 levels in Si, Ge, GaAs and InP by 19%, and the traceless dipoles of 6 defects in Si and diamond by 26%, with every clear sign right. Most of those levels' shifts are largely the band's own. No other host was checked, and so no oxide or nitride."], "members": [{"member": "Al on a site of Sc", "HSE06": 2.3, "DD-r²SCAN": 1.8, "r²SCAN": 2.1}, {"member": "Mg on a site of Sc", "HSE06": 8.1, "DD-r²SCAN": 7.4, "r²SCAN": 7.8}, {"member": "a vacancy of Sc", "HSE06": 7.2, "DD-r²SCAN": 6.3, "r²SCAN": 6.7}], "agreement": {"margin": 0.7, "all methods": {"on_each_member's_sign": {"agree": 3, "disagree": 0}, "on_each_pair's_order": {"agree": 3, "disagree": 0}}, "DD-r²SCAN against HSE06": {"on_each_member's_sign": {"agree": 3, "disagree": 0}, "on_each_pair's_order": {"agree": 3, "disagree": 0}, "mean_difference": -0.7, "mean_absolute_difference_as_percent_of_the_mean_size": 11.9, "mean_absolute_difference_in_changes_between_members_as_percent_of_their_mean_size": 6.9}, "r²SCAN against HSE06": {"on_each_member's_sign": {"agree": 3, "disagree": 0}, "on_each_pair's_order": {"agree": 3, "disagree": 0}, "mean_difference": -0.333, "mean_absolute_difference_as_percent_of_the_mean_size": 5.7, "mean_absolute_difference_in_changes_between_members_as_percent_of_their_mean_size": 5.2}}}]}